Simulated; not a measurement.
{"formula": "Fr2NaCrH6", "space_group": "P-3m1", "property": "relaxed structure and formation energy", "method": {"name": "r²SCAN", "program": "dft", "known_error": "On compounds other than oxides and halides in our tests, it missed measured formation enthalpies by 0.06 eV per atom and volumes by 1.6% on average."}, "notes": ["DFT took every step of the relaxation. No distortion of lower symmetry was looked for, except any that an order of spins or orbitals brings, so the crystal may be unstable against one.", "The values with spin–orbit coupling rest on a further run, with no atom moved and the spins started along c. All the others leave it out.", "The hull is built from a list of measured and predicted phases of these elements, in the same method. Most of those were relaxed by a learned potential and then loosely by DFT, which in a few left the potential's cell as it was.", "The formation energy leaves out zero-point energy, which matters with so much hydrogen.", "Our list of phases has no other structure of this formula, so none was compared.", "Nearly all the compounds of Fr from which the hull is built are copies of like elements' compounds, so a missing competing phase is likelier than usual.", "Francium has no stable isotope, so this crystal is radioactive.", "Its gap is called direct or indirect in the zone of the magnetic cell, which is twice as large as the crystal's primitive cell and folds its bands.", "r²SCAN can choose the wrong magnetic order, or give one to a crystal that really has none."], "caution": "Some of these results are doubtful; see the notes after them.", "structure": {"cell": {"a": 6.457, "c": 5.608}, "sites": [["Fr", "2d", "1/3", "2/3", 0.2814], ["Na", "1a", 0, 0, 0], ["Cr", "1b", 0, 0, 0.5], ["H", "6i", 0.1273, 0.8727, 0.6839]], "relaxed_in": "r²SCAN", "before_relaxation": {"source": "a guess, made by putting other elements into another crystal's structure, with its cell estimated from like compounds, by learned potentials and a fit to DFT's volumes", "space_group": "P-3m1", "cell": {"a": 6.421, "c": 5.731}, "sites": [["Fr", "2d", "1/3", "2/3", 0.3016], ["Na", "1a", 0, 0, 0], ["Cr", "1b", 0, 0, 0.5], ["H", "6i", 0.128, 0.872, 0.6818]]}}, "values": {"formation_energy_eV_per_atom": -0.261, "energy_above_hull_meV_per_atom": 0, "band_gap_eV": 3.21, "gap_is_direct": false, "least_direct_gap_eV": 3.25, "density_g_per_cm3": 4.32, "volume_Å3_per_atom": 20.25, "magnetic_order": "antiferromagnetic", "kind_of_order_is_decided_in_this_method": true, "net_moment_μB_per_formula_unit": 0.0, "formation_energy_with_spin_orbit_eV_per_atom": -0.263, "band_gap_with_spin_orbit_eV": 3.2, "dimensions_of_bonding": 3, "is_polar": false, "nearest_neighbours_Å": {"Cr–H": 1.76, "Na–H": 2.27, "Fr–H": 3.23}, "neighbours": {"Fr": "9 H (3 at 3.23 and 6 at 3.26 Å)", "Na": "6 H at 2.27 Å", "Cr": "6 H at 1.76 Å [CrH₆ octahedron]", "H": "1 Cr at 1.76 Å, 1 Na at 2.27 Å and 3 Fr (1 at 3.23 and 2 at 3.26 Å)"}, "shortest_distances_of_other_pairs_Å": {"Na–Cr": 2.8, "Fr–Cr": 3.92}, "lowest_mixture_of_other_formulas": [{"formula": "Fr3CrH6", "space_group": "Fm-3m", "share_of_atoms": 0.667, "formation_energy_eV_per_atom": -0.234, "structure_is_by_analogy": true}, {"formula": "Na3CrH6", "space_group": "Pnma", "share_of_atoms": 0.333, "formation_energy_eV_per_atom": -0.263, "structure_is_by_analogy": true}], "energy_above_that_mixture_meV_per_atom": -18}, "notes_on_the_results": {"notes": ["The lowest orders that were compared lie within 1 meV per magnetic atom of each other, so in this method the crystal would order only below about 10 K, if at all, unless other pairs of spins couple more strongly.", "Through its 6 H, Na shares faces with 2 Cr. Through its 6 H, Cr shares faces with 2 Na. That count leaves out Fr.", "The formation energy is relative to bcc Fr (a calculated form, as the solid has never been made), bcc Na, antiferromagnetic bcc Cr and H₂ molecules.", "The relaxed crystal is itself among the listed phases, one built by analogy with a form of Cs₂NaCrH₆.", "Without a U, the gap in r²SCAN of a compound with moments on an open d shell can be several times too narrow."]}, "run_times": {"relaxation_and_ground_state": ["r²SCAN single point, 8 runs: from 3 s (10 atoms, 48 k-points, light settings) to 51 s (10 atoms, 243 k-points, spin-polarised) on 4 vCPUs, summing to 3.5 min.", "r²SCAN single point (20 atoms, 144 k-points, spin-polarised): 61 s on 16 vCPUs (Intel Xeon).", "r²SCAN relaxation (10 atoms, 48 k-points, spin-polarised, 5 steps): 30 s on 4 vCPUs (AMD EPYC).", "r²SCAN single point with band energies, 3 runs (20 atoms, spin-polarised): from 28 s (18 k-points, bands at 10 k-points) to 1.8 min (144 k-points, bands at 65 k-points) on 16 vCPUs (Intel Xeon), summing to 3.4 min.", "r²SCAN+SOC single point with band energies (20 atoms, 18 k-points, bands at 10 k-points): 2.1 min on 16 vCPUs (Intel Xeon).", "Together these used 2.0 vCPU-hours."]}}